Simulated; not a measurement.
{"series": "added HX (1.5 per nm², or 1/3 for each (1×1) cell of the unreconstructed face), on bare β-Si₃N₄(10-10)", "what_changes": "the halogen X", "about": "These values are gathered from the members' own records, and the series may have further members that aren't given here. A pair of members is compared in the methods that have both. The methods disagree on it if two put it in opposite orders, each by more than any stated margin, and it's otherwise too close to tell if one is within that margin. Signs are counted likewise. A percentage is null where the mean size is within the margin. Agreement between methods doesn't show that they're right.", "quantities": [{"quantity": "the mean energy of HX(g) → HX(surface, split or whole), in eV", "methods_and_checks": ["r²SCAN+rVV10, on the lowest structures that a search on learned potentials and DFT's relaxations found. A mean or a change counts from the starting surface. RPBE, rev-vdW-DF2 and HSE06 are single points on the r²SCAN+rVV10 structures and lattice, and of those only rev-vdW-DF2 has dispersion. The cell keeps the untreated lattice, so a modified layer can be strained. Energies have no zero-point, thermal or spin–orbit terms, and none is a barrier. These values haven't been checked against measurements."], "members": [{"member": "F", "note": "Back bonds broken in the cell: 3. Added atoms that lie beneath a neighbour, other than H on N, O or a halogen: 0. Still whole: 0 of the 2 HF.", "r²SCAN+rVV10": -4.9, "RPBE": -4.23, "rev-vdW-DF2": -4.54, "HSE06": -4.74}, {"member": "Cl", "note": "Back bonds broken in the cell: 3. Added atoms that lie beneath a neighbour, other than H on N, O or a halogen: 0. Still whole: 0 of the 2 HCl.", "r²SCAN+rVV10": -4.37, "RPBE": -3.73, "rev-vdW-DF2": -4.08, "HSE06": -4.22}, {"member": "Br", "note": "Back bonds broken in the cell: 3. Added atoms that lie beneath a neighbour, other than H on N, O or a halogen: 0. Still whole: 0 of the 2 HBr.", "r²SCAN+rVV10": -4.32, "RPBE": -3.67, "rev-vdW-DF2": -4.03, "HSE06": -4.16}], "agreement": {"margin": 0.03, "all methods": {"on_each_member's_sign": {"agree": 3, "disagree": 0}, "on_each_pair's_order": {"agree": 3, "disagree": 0}}, "RPBE against r²SCAN+rVV10": {"on_each_member's_sign": {"agree": 3, "disagree": 0}, "on_each_pair's_order": {"agree": 3, "disagree": 0}, "mean_difference": 0.653, "mean_absolute_difference_as_percent_of_the_mean_size": 14.4, "mean_absolute_difference_in_changes_between_members_as_percent_of_their_mean_size": 5.2}, "rev-vdW-DF2 against r²SCAN+rVV10": {"on_each_member's_sign": {"agree": 3, "disagree": 0}, "on_each_pair's_order": {"agree": 3, "disagree": 0}, "mean_difference": 0.313, "mean_absolute_difference_as_percent_of_the_mean_size": 6.9, "mean_absolute_difference_in_changes_between_members_as_percent_of_their_mean_size": 12.1}, "HSE06 against r²SCAN+rVV10": {"on_each_member's_sign": {"agree": 3, "disagree": 0}, "on_each_pair's_order": {"agree": 3, "disagree": 0}, "mean_difference": 0.157, "mean_absolute_difference_as_percent_of_the_mean_size": 3.5, "mean_absolute_difference_in_changes_between_members_as_percent_of_their_mean_size": 1.7}}}, {"quantity": "the rise of the vacuum level over the slab's inside, in eV", "methods_and_checks": ["r²SCAN+rVV10, on the lowest structures that a search on learned potentials and DFT's relaxations found. A mean or a change counts from the starting surface. RPBE, rev-vdW-DF2 and HSE06 are single points on the r²SCAN+rVV10 structures and lattice, and of those only rev-vdW-DF2 has dispersion. The cell keeps the untreated lattice, so a modified layer can be strained. Energies have no zero-point, thermal or spin–orbit terms, and none is a barrier. These values haven't been checked against measurements. A rebuilt layer's shift of levels depends on the structure that its search ended in, which all the methods share. In 76 such layers a second search moved it by a mean 22% (0.24 eV) in r²SCAN+rVV10, and by up to 2 eV, with a change of sign. It moved 78 plain overlayers' shifts by a mean 4%, and seven of those by 0.05 to 0.5 eV."], "members": [{"member": "F", "r²SCAN+rVV10": -0.33, "RPBE": -0.3, "rev-vdW-DF2": -0.31, "HSE06": -0.33}, {"member": "Cl", "r²SCAN+rVV10": -0.43, "RPBE": -0.38, "rev-vdW-DF2": -0.42, "HSE06": -0.43}, {"member": "Br", "r²SCAN+rVV10": -0.45, "RPBE": -0.41, "rev-vdW-DF2": -0.45, "HSE06": -0.46}], "agreement": {"margin": 0.03, "all methods": {"on_each_member's_sign": {"agree": 3, "disagree": 0}, "on_each_pair's_order": {"agree": 2, "disagree": 0, "too_close_to_tell": 1}}, "RPBE against r²SCAN+rVV10": {"on_each_member's_sign": {"agree": 3, "disagree": 0}, "on_each_pair's_order": {"agree": 2, "disagree": 0, "too_close_to_tell": 1}, "mean_difference": 0.04, "mean_absolute_difference_as_percent_of_the_mean_size": 9.9, "mean_absolute_difference_in_changes_between_members_as_percent_of_their_mean_size": 16.7}, "rev-vdW-DF2 against r²SCAN+rVV10": {"on_each_member's_sign": {"agree": 3, "disagree": 0}, "on_each_pair's_order": {"agree": 2, "disagree": 0, "too_close_to_tell": 1}, "mean_difference": 0.01, "mean_absolute_difference_as_percent_of_the_mean_size": 2.5, "mean_absolute_difference_in_changes_between_members_as_percent_of_their_mean_size": 16.7}, "HSE06 against r²SCAN+rVV10": {"on_each_member's_sign": {"agree": 3, "disagree": 0}, "on_each_pair's_order": {"agree": 2, "disagree": 0, "too_close_to_tell": 1}, "mean_difference": -0.00333, "mean_absolute_difference_as_percent_of_the_mean_size": 0.8, "mean_absolute_difference_in_changes_between_members_as_percent_of_their_mean_size": 8.3}}}]}